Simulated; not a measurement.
{"material": "I4₁md NbP(001) on Pmc2₁ AlInN₂(010) [wurtzite (10-10)]", "family": "metals on semiconductors and insulators", "design": {"substrate": "AlInN2", "film": "NbP", "fit": 1}, "method": "One abrupt interface between two stoichiometric slabs in vacuum, at 0 K, with the film strained to the substrate. The bulk runs that line the slabs up are on that build too, but HSE06's edges are from an earlier one, and keep the places that they have there against the middle of r²SCAN+rVV10's gap. Indices are on the axes of each space group's standard setting. Each crystal was relaxed beforehand in r²SCAN+rVV10 in VASP. The learned potential PET-MAD ranked its faces and endings, and with D3 chose the arrangement, and but for magnetic metals and some other magnets set the film's thinning and inner displacements and each slab's far face, which DFT holds as they are. On earlier builds of our DFT code (PAW, 480 eV, dipole correction), r²SCAN+rVV10 first relaxed up to 6 Å on each side of the interface, and the same atoms of each slab alone, for up to three pairs of endings. The reported pair is the one that then had the highest work of separation less the cost of its two cuts, which is the potential's less what the bare slabs gain in DFT. The (001) of NbP is cut with its metal outermost. Wherever its bare slab's outer plane isn't yet wholly of P, the method starts that slab again with its outer bilayer slid and turned over, so that each Nb lies over an atom of P in the next bilayer, and each P over one of Nb. The film is then joined to the substrate again. PET-MAD, with D3, tries 48 placings of the two relaxed slabs as rigid bodies, and r²SCAN+rVV10 relaxes the best. That cell ends 0.54 J/m² above the first, so the first is reported. In the reported joined cell, NbP's outer plane is still wholly of Nb. The other bare slab is the search's own, and may not be its lowest. Band edges are those of the unstrained bulk crystals in HSE06, plus any spin–orbit shift, lined up by the atoms' potentials in each slab's middle, and followed to the interface along any field there. The spin–orbit shifts of AlInN₂ are from r²SCAN in VASP.", "check_against_measurements": {"summary": "The barriers were compared with published measurements on 249 pairs, whatever face was measured and with a pair's two barriers related by its measured gap, and were 0.45 eV off for electrons and 0.53 for holes (root mean square), with the largest misses on wide gaps. Their differences between two substrates under one metal beat predicting none, though for electrons only narrowly without the gaps of over 5 eV, but those between two metals on one substrate didn't: they were 0.44 eV off against 0.38, though 70% of those measured at 0.2 eV or more had the right sign. The works were compared with those of 62 pairs, mostly from liquid drops on ceramics or glass and then raised by 28% (the median by which the solid metals' calculated surface energies exceed their liquids' measured surface tensions), and were 0.76 J/m² too high on average, most of all on nitrides, SiC and diamond, and their differences were worse than predicting none (1.04 against 0.54 J/m²). The dipole is unchecked. Where two metals' barriers were calculated to differ by 0.65 eV or more, the measured difference was typically a third of that, so a ranking of metals is the calculation's, and may not hold in real contacts. The 25 electron barriers that were calculated at 0.6 eV or less, with 1.5 eV or more for holes, were 0.5 eV too low on average. About a fifth of the library was added after this comparison: most of its magnets, ordered alloys and semimetals, every crystal of over 24 atoms, and those with Pr, Nd or a noble gas. Eleven electron barriers with those metals, seven of them Cr's, were then 0.77 eV off, or 0.43 without Cr on BN, which was 2.2 eV too low. Three more were stopped unfinished.", "properties": {"electron barrier": {"bar": "missed, with an error in a change of substrate of 0.63 eV, against a bar of 0.40 and 1.31 for predicting no change", "least_change_taken_as_resolved": "0.65 eV"}, "hole barrier": {"bar": "missed, with an error in a change of substrate of 0.80 eV, against a bar of 0.40 and 1.71 for predicting no change", "least_change_taken_as_resolved": "0.8 eV"}}, "failed": {"a barrier's change between two metals on one substrate": "an error of 0.44 eV, against a bar of 0.40 and 0.38 for predicting no change", "work of separation": "an error in a change of 1.04 J/m², against a bar of 0.45 and 0.54 for predicting no change"}}, "known_limit": "Against measurements of liquid metals on crystals with a gap, this method's works of separation did worse than predicting no change. They are those of ideal, clean faces, and can be many times the measured ones, above all on diamond, SiC and nitrides.", "warnings": ["Under this face, AlInN₂'s ordered cell has planes with unlike shares of In and Al, where a random alloy's are alike. So its bare levels and the values belong to this ordering and ending, and needn't be the alloy's.", "AlInN₂ is a small ordered cell, which stands for a crystal whose mixed atoms are usually disordered. Its gap and band edges may differ from a random one's by a few tenths of an eV.", "Nothing tests how far the two crystals would react in time, or whether this interface could be grown. Other faces, endings or oxygen contents can give very different values."], "caution": "Some of these results are doubtful; see the notes after them.", "substrate": {"formula": "AlInN2", "space_group": "Pmc2_1", "lattice_lengths_A": [3.288, 5.762, 5.368], "face": "(010)", "cells_in_the_ending": 1, "outer_planes_before_relaxing": "InN, AlN at 1.0 Å, AlN at 2.7 Å", "on_the_relaxed_bare_face": "each element's outermost atom lies at a depth of 0.0 Å for N, 0.1 Å for In and 0.8 Å for Al", "hse06_gap_eV": 2.51, "r2scan_rvv10_gap_without_spin_orbit_coupling_eV": 1.77, "spin_orbit_coupling_included": true, "bare_ionisation_energy_eV": 6.03, "bare_electron_affinity_eV": 3.51}, "film": {"formula": "NbP", "space_group": "I4_1md", "lattice_lengths_A": [3.334, 3.334, 11.399], "face": "(001)", "cells_in_the_ending": 1, "outer_planes_before_relaxing": "Nb, P at 0.9 Å, Nb at 2.8 Å", "on_the_relaxed_bare_face": "each element's outermost atom lies at a depth of 0.0 Å for P and 0.9 Å for Nb", "note": "The lattice lengths are the unstrained crystal's, and the bare levels the strained film's.", "bare_work_function_eV": 4.59}, "fit": "5 cells of NbP(001) on 3 of AlInN₂(010), with [010] along [100], in 53.0 Å² and 146 atoms; the film is strained by −1.4% and −3.4% in the plane and +2.3% along its normal", "values": {"electron_barrier_eV": 0.53, "hole_barrier_eV": 1.99, "work_of_separation_J_per_m2": 1.91, "shortest_distance_across_A": 2.09, "interface_dipole_eV": 0.55}, "standard_errors": {}, "definitions": {"electron_barrier_eV": "The substrate's conduction edge less the Fermi level.", "hole_barrier_eV": "The Fermi level less the substrate's valence edge.", "work_of_separation_J_per_m2": "The energy to part the interface into two relaxed slabs, with the film still strained.", "shortest_distance_across_A": "The shortest distance between an atom of the substrate and one of the film.", "interface_dipole_eV": "How far joining raises the film's levels against the substrate's, from where a common vacuum level puts them."}, "search": ["the learned potential PET-MAD, with D3's dispersion, relaxed 32 placings, and has a work of separation of 3.40 J/m² for this one, against its own bare slabs", "AlInN₂ ends, before relaxing and in one cell of its face, in InN, AlN at 1.0 Å, AlN at 2.7 Å", "NbP ends, before relaxing and in one cell of its face, in Nb, P at 0.9 Å, Nb at 2.8 Å", "AlInN₂'s indices are on its ordered cell's axes, and its (010) is the (10-10) face of its parent wurtzite"], "other_endings": [], "bonding": "shortest distance across 2.09 Å (Nb–N, the film's atom first); contacts within 1.17 times their covalent radii and 0.7 Å of both atoms' shortest: Nb–N 7.6 per nm² at 2.09–2.43 Å, Nb–In 5.7 per nm² at 2.68–2.80 Å", "structure": {"cell_A": [[3.288, 0.0, 0.0], [0.0, 16.105, 0.0], [0.0, 0.0, 50.4]], "symbols": "In N Al N N Al N In In N Al N N Al N In In N Al N N Al N In In N Al N N Al N In In N Al N N Al N In In N Al N N Al N In In N Al N N Al N In In N Al N N Al N In In N Al N N Al N In In N Al N N Al N In In N Al N N Al N In In N Al N N Al N In P Nb P Nb P Nb P Nb P Nb P Nb P Nb P Nb P Nb P Nb P Nb P Nb P Nb P Nb P Nb P Nb P Nb P Nb P Nb P Nb P Nb P Nb P Nb P Nb P Nb", "substrate_atoms": 96, "positions_from_the_learned_potential_A": [[3.29, 5.17, 7.47], [3.29, 3.13, 7.31], [1.64, 2.66, 8.1], [1.64, 0.78, 8.34], [1.64, 3.48, 9.86], [1.64, 5.35, 10.08], [3.29, 0.51, 10.89], [3.29, 2.69, 10.96], [0.0, 5.36, 12.99], [0.0, 3.18, 13.07], [1.64, 2.67, 13.93], [1.64, 0.8, 14.08], [1.64, 3.48, 15.63], [1.64, 5.36, 15.78], [0.0, 0.5, 16.64], [0.0, 2.68, 16.72], [0.0, 5.36, 18.75], [0.0, 3.18, 18.83], [1.64, 2.67, 19.69], [1.64, 0.8, 19.85], [1.64, 3.48, 21.39], [1.64, 5.36, 21.54], [0.0, 0.5, 22.41], [0.0, 2.68, 22.48], [0.0, 5.4, 24.51], [0.0, 3.23, 24.56], [1.65, 2.71, 25.39], [1.64, 0.85, 25.56], [1.65, 3.5, 27.08], [1.65, 5.37, 27.32], [0.0, 0.38, 28.23], [0.0, 2.8, 28.27], [3.29, 10.54, 7.47], [3.29, 8.5, 7.31], [1.64, 8.03, 8.1], [1.64, 6.15, 8.34], [1.64, 8.84, 9.86], [1.64, 10.71, 10.08], [3.29, 5.88, 10.89], [3.29, 8.06, 10.96], [0.0, 10.73, 12.99], [0.0, 8.55, 13.07], [1.64, 8.04, 13.93], [1.64, 6.16, 14.08], [1.64, 8.85, 15.63], [1.64, 10.73, 15.78], [0.0, 5.87, 16.64], [0.0, 8.05, 16.72], [0.0, 10.73, 18.75], [0.0, 8.55, 18.83], [1.64, 8.04, 19.69], [1.64, 6.16, 19.85], [1.64, 8.85, 21.39], [1.64, 10.73, 21.54], [0.0, 5.87, 22.41], [0.0, 8.05, 22.48], [0.0, 10.76, 24.59], [0.0, 8.57, 24.56], [1.65, 8.07, 25.4], [1.65, 6.19, 25.63], [1.65, 8.91, 27.05], [1.65, 10.74, 27.55], [0.0, 5.86, 28.26], [0.0, 8.16, 28.14], [3.29, 15.91, 7.47], [3.29, 13.87, 7.31], [1.64, 13.4, 8.1], [1.64, 11.52, 8.34], [1.64, 14.21, 9.86], [1.64, 16.08, 10.08], [3.29, 11.25, 10.89], [3.29, 13.43, 10.96], [0.0, 16.1, 12.99], [0.0, 13.92, 13.07], [1.64, 13.41, 13.93], [1.64, 11.53, 14.08], [1.64, 14.22, 15.63], [1.64, 16.09, 15.78], [0.0, 11.24, 16.64], [0.0, 13.42, 16.72], [0.0, 16.1, 18.75], [0.0, 13.92, 18.83], [1.64, 13.41, 19.69], [1.64, 11.53, 19.85], [1.64, 14.22, 21.39], [1.64, 16.09, 21.54], [0.0, 11.24, 22.41], [0.0, 13.42, 22.48], [0.0, 16.09, 24.49], [0.0, 13.89, 24.55], [1.65, 13.39, 25.39], [1.65, 11.55, 25.79], [1.65, 14.34, 26.95], [1.65, 0.07, 27.24], [0.0, 11.04, 28.64], [0.0, 13.82, 28.14], [1.65, 1.44, 43.09], [0.01, 15.94, 42.14], [0.01, 1.44, 40.19], [1.65, 15.94, 39.18], [0.01, 3.06, 37.28], [1.65, 1.45, 36.29], [1.65, 3.06, 34.36], [0.0, 1.41, 33.4], [1.65, 1.32, 31.45], [0.01, 15.99, 30.28], [1.65, 14.33, 43.09], [0.01, 12.72, 42.14], [0.01, 14.33, 40.19], [1.65, 12.72, 39.18], [0.01, 15.95, 37.28], [1.65, 14.33, 36.29], [1.65, 15.91, 34.36], [0.01, 14.32, 33.32], [1.65, 14.32, 31.34], [0.01, 12.57, 30.52], [1.65, 11.11, 43.09], [0.01, 9.5, 42.14], [0.01, 11.11, 40.19], [1.65, 9.5, 39.18], [0.01, 12.72, 37.28], [1.65, 11.11, 36.29], [1.65, 12.74, 34.36], [0.01, 11.11, 33.41], [1.65, 11.1, 31.55], [0.01, 9.64, 30.51], [1.65, 7.89, 43.09], [0.01, 6.27, 42.14], [0.01, 7.89, 40.19], [1.65, 6.28, 39.18], [0.01, 9.5, 37.28], [1.65, 7.89, 36.29], [1.65, 9.49, 34.37], [0.01, 7.91, 33.34], [1.65, 7.91, 31.36], [0.01, 6.27, 30.3], [1.65, 4.67, 43.09], [0.01, 3.05, 42.14], [0.01, 4.67, 40.19], [1.65, 3.06, 39.18], [0.01, 6.28, 37.28], [1.65, 4.67, 36.29], [1.65, 6.32, 34.37], [0.01, 4.72, 33.41], [1.65, 4.82, 31.46], [0.0, 3.07, 30.97]], "relaxed_positions_A": [[3.29, 5.17, 7.47], [3.29, 3.13, 7.31], [1.64, 2.66, 8.1], [1.64, 0.78, 8.34], [1.64, 3.48, 9.86], [1.64, 5.35, 10.08], [3.29, 0.51, 10.89], [3.29, 2.69, 10.96], [0.0, 5.36, 12.99], [0.0, 3.18, 13.07], [1.64, 2.67, 13.93], [1.64, 0.8, 14.08], [1.64, 3.48, 15.63], [1.64, 5.36, 15.78], [0.0, 0.5, 16.64], [0.0, 2.68, 16.72], [0.0, 5.36, 18.75], [0.0, 3.18, 18.83], [1.64, 2.67, 19.69], [1.64, 0.8, 19.85], [1.64, 3.48, 21.39], [1.64, 5.36, 21.54], [0.0, 0.5, 22.41], [0.0, 2.68, 22.48], [0.0, 5.39, 24.52], [0.0, 3.22, 24.55], [1.64, 2.72, 25.4], [1.64, 0.86, 25.58], [1.64, 3.51, 27.07], [1.64, 5.37, 27.34], [0.0, 0.38, 28.26], [-0.0, 2.79, 28.27], [3.29, 10.54, 7.47], [3.29, 8.5, 7.31], [1.64, 8.03, 8.1], [1.64, 6.15, 8.34], [1.64, 8.84, 9.86], [1.64, 10.71, 10.08], [3.29, 5.88, 10.89], [3.29, 8.06, 10.96], [0.0, 10.73, 12.99], [0.0, 8.55, 13.07], [1.64, 8.04, 13.93], [1.64, 6.16, 14.08], [1.64, 8.85, 15.63], [1.64, 10.73, 15.78], [0.0, 5.87, 16.64], [0.0, 8.05, 16.72], [0.0, 10.73, 18.75], [0.0, 8.55, 18.83], [1.64, 8.04, 19.69], [1.64, 6.16, 19.85], [1.64, 8.85, 21.39], [1.64, 10.73, 21.54], [0.0, 5.87, 22.41], [0.0, 8.05, 22.48], [0.0, 10.76, 24.6], [0.0, 8.58, 24.56], [1.65, 8.07, 25.4], [1.64, 6.2, 25.64], [1.65, 8.91, 27.05], [1.65, 10.72, 27.57], [0.0, 5.87, 28.28], [0.0, 8.14, 28.14], [3.29, 15.91, 7.47], [3.29, 13.87, 7.31], [1.64, 13.4, 8.1], [1.64, 11.52, 8.34], [1.64, 14.21, 9.86], [1.64, 16.08, 10.08], [3.29, 11.25, 10.89], [3.29, 13.43, 10.96], [0.0, 16.1, 12.99], [0.0, 13.92, 13.07], [1.64, 13.41, 13.93], [1.64, 11.53, 14.08], [1.64, 14.22, 15.63], [1.64, 16.09, 15.78], [0.0, 11.24, 16.64], [0.0, 13.42, 16.72], [0.0, 16.1, 18.75], [0.0, 13.92, 18.83], [1.64, 13.41, 19.69], [1.64, 11.53, 19.85], [1.64, 14.22, 21.39], [1.64, 16.09, 21.54], [0.0, 11.24, 22.41], [0.0, 13.42, 22.48], [0.0, 16.09, 24.51], [0.0, 13.9, 24.55], [1.65, 13.4, 25.4], [1.65, 11.56, 25.8], [1.64, 14.36, 26.94], [1.64, 0.08, 27.27], [0.0, 10.99, 28.67], [0.0, 13.79, 28.12], [1.65, 1.45, 43.15], [0.01, 15.94, 42.2], [0.01, 1.45, 40.25], [1.65, 15.94, 39.24], [0.0, 3.06, 37.35], [1.65, 1.45, 36.36], [1.65, 3.06, 34.43], [0.01, 1.41, 33.45], [1.65, 1.3, 31.51], [0.0, 15.99, 30.31], [1.65, 14.33, 43.15], [0.01, 12.72, 42.2], [0.01, 14.33, 40.25], [1.65, 12.72, 39.24], [0.0, 15.95, 37.35], [1.65, 14.34, 36.36], [1.65, 15.91, 34.42], [0.01, 14.33, 33.35], [1.65, 14.33, 31.37], [0.01, 12.58, 30.51], [1.65, 11.11, 43.15], [0.01, 9.5, 42.2], [0.01, 11.11, 40.25], [1.65, 9.5, 39.24], [0.0, 12.73, 37.35], [1.65, 11.12, 36.36], [1.65, 12.75, 34.41], [0.01, 11.11, 33.46], [1.65, 11.11, 31.6], [0.01, 9.64, 30.5], [1.65, 7.89, 43.15], [0.01, 6.28, 42.2], [0.01, 7.89, 40.25], [1.65, 6.28, 39.24], [0.0, 9.5, 37.35], [1.65, 7.89, 36.36], [1.65, 9.49, 34.42], [0.01, 7.9, 33.37], [1.65, 7.91, 31.4], [0.0, 6.28, 30.33], [1.65, 4.67, 43.15], [0.01, 3.06, 42.2], [0.01, 4.67, 40.25], [1.65, 3.06, 39.24], [0.0, 6.28, 37.35], [1.65, 4.67, 36.36], [1.65, 6.32, 34.43], [0.01, 4.72, 33.46], [1.65, 4.84, 31.51], [0.01, 3.07, 30.98]], "largest_force_eV_per_A": 0.043}, "notes_on_the_results": {"warnings": ["Alone, the slab of NbP has rearranged, moving an atom of Nb by 2.0 Å. Its bare levels are that slab's, and the work is measured against it.", "The new slab is one more start, and not a search of the face's reconstructions, and the second joined cell is one more placing. A lower joined cell would have a higher work, and could have another line-up and dipole. The comparison with measurements had each search's own bare slabs and joined cell, so it doesn't test a work that is found this way."]}, "run_times": ["structure search with the learned potential PET-MAD and D3 (146 atoms): 205 s on 16 vCPUs (AMD EPYC).", "r²SCAN+rVV10 potentials and edges of a bulk crystal in our DFT code (8 atoms): 5 s on 16 vCPUs (AMD EPYC).", "HSE06 band edges of a bulk crystal in our DFT code (8 atoms): 9 s on 16 vCPUs (AMD EPYC).", "r²SCAN+rVV10 relaxation of a slab in our DFT code, 3 runs (50 to 146 atoms): 89 to 443 s each on 16 vCPUs (Intel Xeon).", "r²SCAN+rVV10 single point of a slab in our DFT code, 3 runs (50 to 146 atoms): 74 to 281 s each on 16 vCPUs (Intel Xeon).", "r²SCAN+rVV10 single point of a slab in our DFT code, 3 runs (96 to 146 atoms): 58 to 235 s each on 16 vCPUs (AMD EPYC).", "r²SCAN+rVV10 single point of a slab in our DFT code, 2 runs (50 atoms): 24 to 68 s each on 8 vCPUs (AMD EPYC).", "potentials and band edges of a bulk crystal in our DFT code, in r²SCAN+rVV10 (8 atoms): 11 s on 16 vCPUs (Intel Xeon).", "r²SCAN+rVV10 relaxation of a slab in our DFT code (50 atoms): 108 s on 16 vCPUs (AMD EPYC).", "search of a film's placings with the learned potential PET-MAD and D3 (146 atoms): 47 s on 16 vCPUs (Intel Xeon).", "r²SCAN+rVV10 relaxation of a slab in our DFT code (146 atoms): 346 s on 32 vCPUs (AMD EPYC).", "HSE06 band edges of AlInN₂, at listed points and over the zone, in our DFT code (8 atoms): 13 s on 16 vCPUs (Intel Xeon)."]}